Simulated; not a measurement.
{"series": "The size of Ti on a site of In in crystals with a gap, at the charge +1", "what_changes": "the host", "about": "These values are gathered from the members' own records, and the series may have further members that aren't given here. A pair of members is compared in the methods that have both. The methods disagree on it if two put it in opposite orders, each by more than any stated margin, and it's otherwise too close to tell if one is within that margin. Signs are counted likewise. A percentage is null where the mean size is within the margin. Agreement between methods doesn't show that they're right.", "quantities": [{"quantity": "the relaxation volume with the Fermi level tied to the conduction band's edge, in Å³", "methods_and_checks": ["Plane-wave PAW DFT, from supercells' stresses, with each method on its own lattice. Against measurements, and as a share of their mean size, HSE06 missed the volumes of 12 dopants in Si, Ge, GaAs and diamond by 20% on average, the pressure shifts of 16 levels in Si, Ge, GaAs and InP by 19%, and the traceless dipoles of 6 defects in Si and diamond by 26%, with every clear sign right. Most of those levels' shifts are largely the band's own. No other host was checked, and so no oxide or nitride."], "members": [{"member": "bixbyite In2O3", "HSE06": -1.8, "DD-r²SCAN": -1.7, "r²SCAN": -2.0}, {"member": "zinc-blende InP", "HSE06": 7.6, "DD-r²SCAN": 8.0, "r²SCAN": 7.6}], "agreement": {"margin": 0.7, "all methods": {"on_each_member's_sign": {"agree": 2, "disagree": 0}, "on_each_pair's_order": {"agree": 1, "disagree": 0}}, "DD-r²SCAN against HSE06": {"on_each_member's_sign": {"agree": 2, "disagree": 0}, "on_each_pair's_order": {"agree": 1, "disagree": 0}, "mean_difference": 0.25, "mean_absolute_difference_as_percent_of_the_mean_size": 5.3, "mean_absolute_difference_in_changes_between_members_as_percent_of_their_mean_size": 3.2}, "r²SCAN against HSE06": {"on_each_member's_sign": {"agree": 2, "disagree": 0}, "on_each_pair's_order": {"agree": 1, "disagree": 0}, "mean_difference": -0.1, "mean_absolute_difference_as_percent_of_the_mean_size": 2.1, "mean_absolute_difference_in_changes_between_members_as_percent_of_their_mean_size": 2.1}}}]}